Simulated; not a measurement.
{"title": "Ordered monolayers of R–NH₂ (R = butyl) on bare Ni(111)", "method": "Plane-wave PAW DFT in VASP 6.6.1, at 0 K with no vibrations. rev-vdW-DF2 relaxed the structures, and r²SCAN+rVV10, optB88-vdW and BEEF-vdW are single points on those. The three vdW-DFs use VASP's recommended PAW datasets at 500 eV, and r²SCAN+rVV10 harder ones at 600 eV. The single points have real-space projectors, a dipole correction and on a metal a finer mesh of k-points than the relaxations. Smearing is Gaussian, of 0.15 eV on a metal and otherwise 0.03, and energies are extrapolated to none. At each density, rigid molecules with extended chains were packed from random starts, the learned potential PET-MAD-S with D3 relaxed and varied the best of those, and DFT relaxed the lowest few. The free molecule is the lowest of up to four conformers, with its chain extended. The face is a ferromagnet, with collinear spins.", "known_errors": "This kind of calculation missed our marks against measured monolayers, each of which was compared at its measured density, or else at the one with the lowest energy per molecule. For 33 layers the change of work function was off by 0.5 to 0.6 eV (69 to 87%, by the functional), mostly too negative, which is about as poor as guessing one value. Only 8 of those were measured from a clean face, and there rev-vdW-DF2 was off by 0.4 eV (56%). The tilts of 22 were off by 23° (109%), mostly too large. The thicknesses of 13 were off by 18%, and the densities of 18 by 19%, both mostly too small. The energies are unchecked. A second, harder search of 55 random layers found a packing over 0.1 eV lower for 3 of them, by up to 0.3 eV (16%). It moved their changes of work function, which depend strongly on the packing, by about 0.14 eV (12%) on average, and by up to 1.6 eV. Finer k-points moved 16 layers' energies by at most 0.02 eV (0.3% on average). The layer is a perfect crystal with at most three molecules in its cell, on a flat face. So small a cell can space the heads unevenly, which overstates a layer's crowding. A real layer has disordered chains, domains and pinholes, and may rebuild the face, as thiolates do on Cu, Ag and Au by binding adatoms. The search started from the stated form of the head, with acidic protons free to move, so another form may be lower. No barrier to forming the layer, or to its falling apart, was calculated. The energies leave out the entropy that a gas loses on binding, and any solvent, so they don't by themselves say which density forms. ", "face": {"name": "bare Ni(111)", "made": "The slab was cut from the bulk crystal, with 4 atomic layers. The lowest 2 are held at the bulk's places. It keeps the lattice constants of r²SCAN+rVV10, and was relaxed again in each layer's own cell."}, "molecule": {"formula": "C₄H₁₁N", "smiles": "NCCCC", "R": "butyl"}, "equation": "R–NH₂ → RNH₂*", "notation": "* marks what is on the face, and a negative energy is downhill from the clean face and the gas. A tilt is from the face's normal, and the thickness runs from the clean face's highest atom to each molecule's highest, both other than H, and is averaged over the cell's molecules. The change of work function is that of the vacuum level over the face, against that under the slab. The change of moment is the whole cell's spin less the clean slab's, and is uncertain by about 0.2 μB, a third of a thiolate's.", "layers": [{"molecules_per_nm²": 5.5, "area_per_molecule_Å²": 18.2, "molecules_in_the_cell": 2, "k_points": "5×10, and 4×7 in r²SCAN+rVV10", "energy_of_the_equation_per_molecule_eV": {"rev-vdW-DF2": -1.01, "r²SCAN+rVV10": -1.1, "optB88-vdW": -1.15, "BEEF-vdW": -0.55}, "energy_per_area_in_rev-vdW-DF2_eV_per_nm²": -5.5, "change_of_moment_per_molecule_μB": {"rev-vdW-DF2": -0.2, "r²SCAN+rVV10": -0.4, "optB88-vdW": -0.2, "BEEF-vdW": -0.2}, "work_function_of_the_clean_slab_eV": {"rev-vdW-DF2": 5.37, "r²SCAN+rVV10": 5.02, "optB88-vdW": 5.38, "BEEF-vdW": 5.28}, "tilt_of_each_tail_degrees": [20, 21], "thickness_Å": 6.8, "gauche_bonds_within_the_cell's_tails": 0, "each_molecule's_bonds_to_the_face_Å": ["N–Ni 2.06", "N–Ni 2.06"], "packings_relaxed_with_the_potential": 80, "DFT's_other_packings_above_it_eV_per_molecule": [0.01, 0.04]}, {"molecules_per_nm²": 4.81, "area_per_molecule_Å²": 20.8, "molecules_in_the_cell": 1, "k_points": "8×10, and 6×7 in r²SCAN+rVV10", "energy_of_the_equation_per_molecule_eV": {"rev-vdW-DF2": -1.1, "r²SCAN+rVV10": -1.17, "optB88-vdW": -1.23, "BEEF-vdW": -0.7}, "energy_per_area_in_rev-vdW-DF2_eV_per_nm²": -5.3, "change_of_moment_per_molecule_μB": {"rev-vdW-DF2": -0.2, "r²SCAN+rVV10": -0.3, "optB88-vdW": -0.2, "BEEF-vdW": -0.2}, "work_function_of_the_clean_slab_eV": {"rev-vdW-DF2": 5.37, "r²SCAN+rVV10": 5.02, "optB88-vdW": 5.38, "BEEF-vdW": 5.28}, "tilt_of_each_tail_degrees": [25], "thickness_Å": 6.6, "gauche_bonds_within_the_cell's_tails": 0, "each_molecule's_bonds_to_the_face_Å": ["N–Ni 2.04"], "packings_relaxed_with_the_potential": 59, "DFT's_other_packings_above_it_eV_per_molecule": [0.01, 0.12]}, {"molecules_per_nm²": 3.85, "area_per_molecule_Å²": 26.0, "molecules_in_the_cell": 1, "k_points": "7×10, and 5×8 in r²SCAN+rVV10", "energy_of_the_equation_per_molecule_eV": {"rev-vdW-DF2": -1.12, "r²SCAN+rVV10": -1.21, "optB88-vdW": -1.22, "BEEF-vdW": -0.75}, "energy_per_area_in_rev-vdW-DF2_eV_per_nm²": -4.3, "change_of_moment_per_molecule_μB": {"rev-vdW-DF2": -0.2, "r²SCAN+rVV10": -0.3, "optB88-vdW": -0.2, "BEEF-vdW": -0.2}, "work_function_of_the_clean_slab_eV": {"rev-vdW-DF2": 5.37, "r²SCAN+rVV10": 5.01, "optB88-vdW": 5.39, "BEEF-vdW": 5.28}, "tilt_of_each_tail_degrees": [24], "thickness_Å": 6.6, "gauche_bonds_within_the_cell's_tails": 0, "each_molecule's_bonds_to_the_face_Å": ["N–Ni 2.04"], "packings_relaxed_with_the_potential": 62, "DFT's_other_packings_above_it_eV_per_molecule": [0.0, 0.04]}], "between_the_densities": {"molecules_per_nm²_with_the_lowest_energy_per_molecule": {"rev-vdW-DF2": 3.85, "r²SCAN+rVV10": 3.85, "optB88-vdW": 4.81, "BEEF-vdW": 3.85}, "one_density_is_within_0.05_eV_of_the_lowest_in_every_method": true, "energy_of_each_added_molecule_eV": {"from 3.85 to 4.81 per nm²": {"rev-vdW-DF2": -1.0, "r²SCAN+rVV10": -1.0, "optB88-vdW": -1.3, "BEEF-vdW": -0.5}, "from 4.81 to 5.50 per nm²": {"rev-vdW-DF2": -0.3, "r²SCAN+rVV10": -0.6, "optB88-vdW": -0.6, "BEEF-vdW": 0.5}}, "note": "An added molecule's energy is a small difference between two layers, which magnifies their errors several times."}, "structure_of_one_layer": {"molecules_per_nm²": 4.81, "cell_Å": [[-4.901, 0.0, 0.0], [0.0, -4.244, 0.0], [0.0, 0.0, 30.0]], "atoms_Å": ["Ni -2.45 -2.83 1.00 held", "Ni -1.23 -3.54 3.00 held", "Ni -4.90 -0.00 5.00", "Ni -3.69 -0.71 6.99", "Ni 0.00 -2.83 1.00 held", "Ni -3.68 -3.54 3.00 held", "Ni -2.45 0.01 5.04", "Ni -1.21 -0.71 6.99", "Ni -1.23 -0.71 1.00 held", "Ni 0.00 -1.41 3.00 held", "Ni -3.66 -2.13 5.03", "Ni -2.46 -2.82 7.19", "Ni -3.68 -0.71 1.00 held", "Ni -2.45 -1.41 3.00 held", "Ni -1.24 -2.13 5.03", "Ni -4.90 -2.83 6.98", "N -2.30 -2.93 9.23", "C -3.48 -3.30 10.03", "C -3.17 -3.75 11.46", "C -4.43 -4.11 12.24", "C -4.15 -4.61 13.65", "H -1.56 -3.64 9.30", "H -1.89 -2.04 9.54", "H -4.00 -4.11 9.48", "H -4.17 -2.44 10.02", "H -2.49 -4.63 11.42", "H -2.61 -2.96 12.00", "H -4.99 -4.88 11.67", "H -5.09 -3.22 12.28", "H -3.52 -5.52 13.63", "H -3.61 -3.85 14.24", "H -5.08 -4.86 14.19"]}, "run_times": ["rev-vdW-DF2 relaxation of a molecule in VASP, with the learned potential PET-MAD-S choosing the steps, 2 runs (16 atoms): 189 to 276 s each on 32 vCPUs (AMD EPYC).", "single points of a molecule in VASP, in rev-vdW-DF2, optB88-vdW, BEEF-vdW (16 atoms): 224 s on 32 vCPUs (AMD EPYC).", "single points of a molecule in VASP, in r²SCAN+rVV10 (16 atoms): 197 s on 32 vCPUs (Intel Xeon).", "search over packings with the learned potential PET-MAD-S and D3 (60 atoms): 299 s on 32 vCPUs (AMD EPYC).", "rev-vdW-DF2 relaxation in VASP, with the learned potential PET-MAD-S choosing the steps, 3 runs (60 atoms): 3,313 to 7,845 s each on 32 vCPUs (AMD EPYC).", "rev-vdW-DF2 relaxation in VASP, with the learned potential PET-MAD-S choosing the steps, 13 runs (16 to 36 atoms): 667 to 3,533 s each on 16 vCPUs (AMD EPYC, Intel Xeon).", "single points in VASP, in rev-vdW-DF2, optB88-vdW, BEEF-vdW, with spin, 8 runs (16 to 60 atoms): 1,975 to 4,670 s each on 32 vCPUs (AMD EPYC, Intel Xeon).", "single points in VASP, in r²SCAN+rVV10, with spin, 6 runs (16 to 60 atoms): 3,644 to 11,685 s each on 32 vCPUs (AMD EPYC, Intel Xeon).", "search over packings with the learned potential PET-MAD-S and D3, 2 runs (32 to 36 atoms): 141 to 173 s each on 16 vCPUs (AMD EPYC)."]}